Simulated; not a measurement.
{"series": "On NiCl₂(10-14), one Ni atom takes 2 of a neutral base", "what_changes": "the ligand", "about": "These values are gathered from the members' own records, and the series may have further members that aren't given here. A pair of members is compared in the methods that have both. The methods disagree on it if two put it in opposite orders, each by more than any stated margin, and it's otherwise too close to tell if one is within that margin. Signs are counted likewise. A percentage is null where the mean size is within the margin. Agreement between methods doesn't show that they're right.", "quantities": [{"quantity": "the energy to take up the last ligand, in eV", "methods_and_checks": ["A model of a step in thermal atomic layer etching. Materials and reagents are varied systematically, so this pair needn't be a known or workable etch. Each value is the energy of its equation's right side less the left, so a large positive one is a very unfavourable step. What isn't in square brackets is a gas. Each gas is the one written molecule, though some would condense or form dimers, as those of Al and Ga do strongly. Plane-wave PAW DFT, with no zero-point terms. Learned potentials proposed the structures, r²SCAN+rVV10 converged them, and any other method is a single point on those. RPBE has no dispersion term, so can put a state that dispersion binds, as it does a large adsorbed molecule, far too high. This sort of step hasn't been checked against measurements on surfaces. With two or more ligands on the atom, one search alone can miss a far lower form. "], "members": [{"member": "CH₃CN", "note": "[Ni with 1 CH₃CN] + CH₃CN → [Ni with 2 CH₃CN]. With 2 CH₃CN, 1 of the surface's own Cl has gone to a new site, and that state's energy includes this, on which the methods can differ much.", "r²SCAN+rVV10": -0.6, "HSE06-D3(BJ)": -0.52, "rev-vdW-DF2": -0.44, "RPBE": 0.3, "ωB97M-V": -0.6}, {"member": "CNCH₃", "note": "[Ni with 1 CNCH₃] + CNCH₃ → [Ni with 2 CNCH₃]. With 2 CNCH₃, 1 of the surface's own Cl has gone to a new site, and that state's energy includes this, on which the methods can differ much.", "r²SCAN+rVV10": -0.76, "HSE06-D3(BJ)": -0.65, "rev-vdW-DF2": -0.72, "RPBE": 0.01, "ωB97M-V": -0.61}, {"member": "CO", "note": "[Ni with 1 CO] + CO → [Ni with 2 CO]. With 2 CO, a form with a ligand on a neighbouring atom may lie lower. With 2 CO, 1 of the surface's own Cl has gone to a new site, and that state's energy includes this, on which the methods can differ much.", "r²SCAN+rVV10": 0.12, "HSE06-D3(BJ)": 0.32, "rev-vdW-DF2": 0.09, "RPBE": 0.51, "ωB97M-V": 0.4}, {"member": "NH₃", "note": "[Ni with 1 NH₃] + NH₃ → [Ni with 2 NH₃]. With 2 NH₃, a form with a ligand on a neighbouring atom may lie lower. With 2 NH₃, 1 of the surface's own Cl has gone to a new site, and that state's energy includes this, on which the methods can differ much.", "r²SCAN+rVV10": -0.77, "HSE06-D3(BJ)": -0.72, "rev-vdW-DF2": -0.66, "RPBE": -0.21, "ωB97M-V": -0.72}, {"member": "NMe₃", "note": "[Ni with 1 NMe₃] + NMe₃ → [Ni with 2 NMe₃]. With 2 NMe₃, a form with a ligand on a neighbouring atom may lie lower. With 2 NMe₃, 1 of the surface's own Cl has gone to a new site, and that state's energy includes this, on which the methods can differ much. NMe₃ is trimethylamine. HSE06-D3(BJ) is less sure here.", "r²SCAN+rVV10": 0.16, "HSE06-D3(BJ)": 0.13, "rev-vdW-DF2": 0.23, "RPBE": 1.24, "ωB97M-V": 0.02}, {"member": "N₂H₄", "note": "[Ni with 1 N₂H₄] + N₂H₄ → [Ni with 2 N₂H₄]. With 1 N₂H₄, 1 of the surface's own Cl has gone to a new site, and that state's energy includes this, on which the methods can differ much. With 2 N₂H₄, 1 of the surface's own Cl has gone to a new site, and that state's energy includes this, on which the methods can differ much.", "r²SCAN+rVV10": -1.7, "HSE06-D3(BJ)": -1.57, "rev-vdW-DF2": -1.52}, {"member": "PEt₃", "note": "[Ni with 1 PEt₃] + PEt₃ → [Ni with 2 PEt₃]. In r²SCAN+rVV10 another spin of the surface lies within 0.3 eV, which the other methods didn't calculate and may prefer. With 2 PEt₃, the Ni atom has moved 2.9 Å from its site, and is already partly removed. The Ni ion's spin changes, on which methods differ much. PEt₃ is triethylphosphine. HSE06-D3(BJ) and rev-vdW-DF2 are less sure here.", "r²SCAN+rVV10": -0.29, "HSE06-D3(BJ)": -0.01}, {"member": "PF₃", "note": "[Ni with 1 PF₃] + PF₃ → [Ni with 2 PF₃]. With 2 PF₃, a form with a ligand on a neighbouring atom may lie lower. In r²SCAN+rVV10 another spin of the surface lies within 0.3 eV, which the other methods didn't calculate and may prefer. With 2 PF₃, 1 of the surface's own Cl has gone to a new site, and that state's energy includes this, on which the methods can differ much. In r²SCAN+rVV10 the last PF₃'s uptake costs energy. Only forms that hold it on this Ni atom were counted, so that state may be a forced one, whose energy includes the cost of opening the site, or a lower form was missed. The bonds that tie the atom to the surface fall from 5 to 4.", "r²SCAN+rVV10": 0.29, "HSE06-D3(BJ)": 0.54, "rev-vdW-DF2": 0.5, "RPBE": 1.05, "ωB97M-V": 0.61}, {"member": "PMe₃", "note": "[Ni with 1 PMe₃] + PMe₃ → [Ni with 2 PMe₃]. In r²SCAN+rVV10 another spin of the surface lies within 0.3 eV, which the other methods didn't calculate and may prefer. With 2 PMe₃, the Ni atom has moved 2.4 Å from its site, and is already partly removed. The Ni ion's spin changes, on which methods differ much. PMe₃ is trimethylphosphine. HSE06-D3(BJ), RPBE and rev-vdW-DF2 are less sure here.", "r²SCAN+rVV10": -0.36, "HSE06-D3(BJ)": -0.09, "rev-vdW-DF2": -0.92, "RPBE": 0.19}, {"member": "SMe₂", "note": "[Ni with 1 SMe₂] + SMe₂ → [Ni with 2 SMe₂]. With 2 SMe₂, a form with a ligand on a neighbouring atom may lie lower. With 2 SMe₂, 1 of the surface's own Cl has gone to a new site, and that state's energy includes this, on which the methods can differ much. SMe₂ is dimethyl sulfide.", "HSE06-D3(BJ)": -0.56, "rev-vdW-DF2": -0.65, "RPBE": 0.24, "ωB97M-V": -0.49}, {"member": "THF", "note": "[Ni with 1 THF] + THF → [Ni with 2 THF]. With 2 THF, a form with a ligand on a neighbouring atom may lie lower. With 2 THF, 1 of the surface's own Cl has gone to a new site, and that state's energy includes this, on which the methods can differ much. THF is tetrahydrofuran. HSE06-D3(BJ) is less sure here.", "r²SCAN+rVV10": -0.23, "HSE06-D3(BJ)": -0.08, "rev-vdW-DF2": -0.11}, {"member": "py", "note": "[Ni with 1 py] + pyridine → [Ni with 2 py]. With 2 py, a form with a ligand on a neighbouring atom may lie lower. With 2 py, 1 of the surface's own Cl has gone to a new site, and that state's energy includes this, on which the methods can differ much. py is pyridine. Its own record lists a doubt.", "HSE06-D3(BJ)": -0.25, "rev-vdW-DF2": -0.27, "ωB97M-V": -0.29}]}, {"quantity": "the energy for the atom to leave with its ligands, in eV", "methods_and_checks": ["A model of a step in thermal atomic layer etching. Materials and reagents are varied systematically, so this pair needn't be a known or workable etch. Each value is the energy of its equation's right side less the left, so a large positive one is a very unfavourable step. What isn't in square brackets is a gas. Each gas is the one written molecule, though some would condense or form dimers, as those of Al and Ga do strongly. Plane-wave PAW DFT, with no zero-point terms. Learned potentials proposed the structures, r²SCAN+rVV10 converged them, and any other method is a single point on those. RPBE has no dispersion term, so can put a state that dispersion binds, as it does a large adsorbed molecule, far too high. This sort of step hasn't been checked against measurements on surfaces. With two or more ligands on the atom, one search alone can miss a far lower form. "], "members": [{"member": "CH₃CN", "note": "[Ni with 2 CH₃CN] → [vacancy] + NiCl₂(CH₃CN)₂. With 2 CH₃CN, 1 of the surface's own Cl has gone to a new site, and that state's energy includes this, on which the methods can differ much. In r²SCAN+rVV10 another spin of NiCl₂(CH₃CN)₂ lies within 0.3 eV, which the other methods didn't calculate and may prefer.", "r²SCAN+rVV10": 3.14, "HSE06-D3(BJ)": 2.98, "rev-vdW-DF2": 2.66, "RPBE": 0.56, "ωB97M-V": 3.32}, {"member": "CNCH₃", "note": "[Ni with 2 CNCH₃] → [vacancy] + NiCl₂(CNCH₃)₂. With 2 CNCH₃, 1 of the surface's own Cl has gone to a new site, and that state's energy includes this, on which the methods can differ much. In r²SCAN+rVV10 another spin of NiCl₂(CNCH₃)₂ lies within 0.3 eV, which the other methods didn't calculate and may prefer. The Ni ion's spin changes, on which methods differ much.", "r²SCAN+rVV10": 2.54, "HSE06-D3(BJ)": 2.61, "rev-vdW-DF2": 1.56, "RPBE": -0.25, "ωB97M-V": 2.94}, {"member": "CO", "note": "[Ni with 2 CO] → [vacancy] + NiCl₂(CO)₂. With 2 CO, a form with a ligand on a neighbouring atom may lie lower. With 2 CO, 1 of the surface's own Cl has gone to a new site, and that state's energy includes this, on which the methods can differ much. The Ni ion's spin changes, on which methods differ much.", "r²SCAN+rVV10": 2.03, "HSE06-D3(BJ)": 2.08, "rev-vdW-DF2": 1.14, "RPBE": -0.4, "ωB97M-V": 2.4}, {"member": "NH₃", "note": "[Ni with 2 NH₃] → [vacancy] + NiCl₂(NH₃)₂. With 2 NH₃, a form with a ligand on a neighbouring atom may lie lower. With 2 NH₃, 1 of the surface's own Cl has gone to a new site, and that state's energy includes this, on which the methods can differ much. In r²SCAN+rVV10 another spin of NiCl₂(NH₃)₂ lies within 0.3 eV, which the other methods didn't calculate and may prefer. The Ni ion's spin changes, on which methods differ much.", "r²SCAN+rVV10": 2.98, "HSE06-D3(BJ)": 2.95, "rev-vdW-DF2": 1.95, "RPBE": 0.46, "ωB97M-V": 3.12}, {"member": "NMe₃", "note": "[Ni with 2 NMe₃] → [vacancy] + NiCl₂(NMe₃)₂. With 2 NMe₃, a form with a ligand on a neighbouring atom may lie lower. With 2 NMe₃, 1 of the surface's own Cl has gone to a new site, and that state's energy includes this, on which the methods can differ much. HSE06-D3(BJ) is less sure here.", "r²SCAN+rVV10": 1.84, "HSE06-D3(BJ)": 1.78, "rev-vdW-DF2": 1.54, "RPBE": -0.72, "ωB97M-V": 2.06}, {"member": "N₂H₄", "note": "[Ni with 2 N₂H₄] → [vacancy] + NiCl₂(N₂H₄)₂. With 2 N₂H₄, 1 of the surface's own Cl has gone to a new site, and that state's energy includes this, on which the methods can differ much. In r²SCAN+rVV10 another spin of NiCl₂(N₂H₄)₂ lies within 0.3 eV, which the other methods didn't calculate and may prefer. The Ni ion's spin changes, on which methods differ much.", "r²SCAN+rVV10": 3.72, "HSE06-D3(BJ)": 3.73, "rev-vdW-DF2": 2.6, "RPBE": 0.73, "ωB97M-V": 4.0}, {"member": "PEt₃", "note": "[Ni with 2 PEt₃] → [vacancy] + NiCl₂(PEt₃)₂. In r²SCAN+rVV10 another spin of the surface lies within 0.3 eV, which the other methods didn't calculate and may prefer. With 2 PEt₃, the Ni atom has moved 2.9 Å from its site, and is already partly removed. In r²SCAN+rVV10 another spin of NiCl₂(PEt₃)₂ lies within 0.3 eV, which the other methods didn't calculate and may prefer. HSE06-D3(BJ) and rev-vdW-DF2 are less sure here.", "r²SCAN+rVV10": 2.02, "HSE06-D3(BJ)": 1.91, "rev-vdW-DF2": 1.73}, {"member": "PF₃", "note": "[Ni with 2 PF₃] → [vacancy] + NiCl₂(PF₃)₂. With 2 PF₃, a form with a ligand on a neighbouring atom may lie lower. In r²SCAN+rVV10 another spin of the surface lies within 0.3 eV, which the other methods didn't calculate and may prefer. With 2 PF₃, 1 of the surface's own Cl has gone to a new site, and that state's energy includes this, on which the methods can differ much. In r²SCAN+rVV10 the last PF₃'s uptake costs energy. Only forms that hold it on this Ni atom were counted, so that state may be a forced one, whose energy includes the cost of opening the site, or a lower form was missed. The bonds that tie the atom to the surface fall from 5 to 4. The Ni ion's spin changes, on which methods differ much.", "r²SCAN+rVV10": 1.98, "HSE06-D3(BJ)": 2.01, "rev-vdW-DF2": 1.08, "RPBE": -0.58, "ωB97M-V": 2.21}, {"member": "PMe₃", "note": "[Ni with 2 PMe₃] → [vacancy] + NiCl₂(PMe₃)₂. In r²SCAN+rVV10 another spin of the surface lies within 0.3 eV, which the other methods didn't calculate and may prefer. With 2 PMe₃, the Ni atom has moved 2.4 Å from its site, and is already partly removed. In r²SCAN+rVV10 another spin of NiCl₂(PMe₃)₂ lies within 0.3 eV, which the other methods didn't calculate and may prefer. HSE06-D3(BJ), RPBE and rev-vdW-DF2 are less sure here.", "r²SCAN+rVV10": 2.05, "HSE06-D3(BJ)": 1.95, "rev-vdW-DF2": 1.79, "RPBE": -0.43}, {"member": "SMe₂", "note": "[Ni with 2 SMe₂] → [vacancy] + NiCl₂(SMe₂)₂. With 2 SMe₂, a form with a ligand on a neighbouring atom may lie lower. With 2 SMe₂, 1 of the surface's own Cl has gone to a new site, and that state's energy includes this, on which the methods can differ much. In r²SCAN+rVV10 another spin of NiCl₂(SMe₂)₂ lies within 0.3 eV, which the other methods didn't calculate and may prefer.", "r²SCAN+rVV10": 2.87, "HSE06-D3(BJ)": 2.78, "rev-vdW-DF2": 2.53, "RPBE": 0.27, "ωB97M-V": 2.97}, {"member": "THF", "note": "[Ni with 2 THF] → [vacancy] + NiCl₂(THF)₂. With 2 THF, a form with a ligand on a neighbouring atom may lie lower. With 2 THF, 1 of the surface's own Cl has gone to a new site, and that state's energy includes this, on which the methods can differ much. HSE06-D3(BJ) is less sure here.", "r²SCAN+rVV10": 2.74, "HSE06-D3(BJ)": 2.52, "rev-vdW-DF2": 2.41, "RPBE": 0.19, "ωB97M-V": 2.87}, {"member": "py", "note": "[Ni with 2 py] → [vacancy] + NiCl₂(py)₂. With 2 py, a form with a ligand on a neighbouring atom may lie lower. With 2 py, 1 of the surface's own Cl has gone to a new site, and that state's energy includes this, on which the methods can differ much. In r²SCAN+rVV10 another spin of NiCl₂(py)₂ lies within 0.3 eV, which the other methods didn't calculate and may prefer. Its own record lists a doubt.", "r²SCAN+rVV10": 2.44, "HSE06-D3(BJ)": 2.26, "rev-vdW-DF2": 2.12, "ωB97M-V": 2.52}]}, {"quantity": "the energy of the whole removal from this site, in eV", "methods_and_checks": ["A model of a step in thermal atomic layer etching. Materials and reagents are varied systematically, so this pair needn't be a known or workable etch. Each value is the energy of its equation's right side less the left, so a large positive one is a very unfavourable step. What isn't in square brackets is a gas. Each gas is the one written molecule, though some would condense or form dimers, as those of Al and Ga do strongly. Plane-wave PAW DFT, with no zero-point terms. Learned potentials proposed the structures, r²SCAN+rVV10 converged them, and any other method is a single point on those. RPBE has no dispersion term, so can put a state that dispersion binds, as it does a large adsorbed molecule, far too high. This sort of step hasn't been checked against measurements on surfaces. With two or more ligands on the atom, one search alone can miss a far lower form. "], "members": [{"member": "CH₃CN", "note": "[surface] + 2 CH₃CN → [vacancy] + NiCl₂(CH₃CN)₂. In r²SCAN+rVV10 another spin of NiCl₂(CH₃CN)₂ lies within 0.3 eV, which the other methods didn't calculate and may prefer.", "r²SCAN+rVV10": 1.64, "HSE06-D3(BJ)": 1.66, "rev-vdW-DF2": 1.43, "RPBE": 0.5, "ωB97M-V": 1.89}, {"member": "CNCH₃", "note": "[surface] + 2 CNCH₃ → [vacancy] + NiCl₂(CNCH₃)₂. In r²SCAN+rVV10 another spin of NiCl₂(CNCH₃)₂ lies within 0.3 eV, which the other methods didn't calculate and may prefer. The Ni ion's spin changes, on which methods differ much.", "r²SCAN+rVV10": 0.59, "HSE06-D3(BJ)": 0.92, "rev-vdW-DF2": -0.34, "RPBE": -0.99, "ωB97M-V": 1.33}, {"member": "CO", "note": "[surface] + 2 CO → [vacancy] + NiCl₂(CO)₂. The Ni ion's spin changes, on which methods differ much.", "r²SCAN+rVV10": 1.39, "HSE06-D3(BJ)": 1.86, "rev-vdW-DF2": 0.45, "RPBE": -0.27, "ωB97M-V": 2.35}, {"member": "NH₃", "note": "[surface] + 2 NH₃ → [vacancy] + NiCl₂(NH₃)₂. In r²SCAN+rVV10 another spin of NiCl₂(NH₃)₂ lies within 0.3 eV, which the other methods didn't calculate and may prefer. The Ni ion's spin changes, on which methods differ much.", "r²SCAN+rVV10": 0.94, "HSE06-D3(BJ)": 1.04, "rev-vdW-DF2": 0.15, "RPBE": -0.45, "ωB97M-V": 1.16}, {"member": "NMe₃", "note": "[surface] + 2 NMe₃ → [vacancy] + NiCl₂(NMe₃)₂.", "r²SCAN+rVV10": 0.71, "HSE06-D3(BJ)": 0.74, "rev-vdW-DF2": 0.6, "RPBE": 0.24, "ωB97M-V": 0.75}, {"member": "N₂H₄", "note": "[surface] + 2 N₂H₄ → [vacancy] + NiCl₂(N₂H₄)₂. In r²SCAN+rVV10 another spin of NiCl₂(N₂H₄)₂ lies within 0.3 eV, which the other methods didn't calculate and may prefer. The Ni ion's spin changes, on which methods differ much.", "r²SCAN+rVV10": 0.52, "HSE06-D3(BJ)": 0.83, "rev-vdW-DF2": -0.24, "RPBE": -0.68, "ωB97M-V": 0.94}, {"member": "PEt₃", "note": "[surface] + 2 PEt₃ → [vacancy] + NiCl₂(PEt₃)₂. In r²SCAN+rVV10 another spin of NiCl₂(PEt₃)₂ lies within 0.3 eV, which the other methods didn't calculate and may prefer. The Ni ion's spin changes, on which methods differ much. rev-vdW-DF2 is less sure here.", "r²SCAN+rVV10": -0.11, "HSE06-D3(BJ)": 0.09, "rev-vdW-DF2": -0.87, "RPBE": -0.92, "ωB97M-V": 0.36}, {"member": "PF₃", "note": "[surface] + 2 PF₃ → [vacancy] + NiCl₂(PF₃)₂. The Ni ion's spin changes, on which methods differ much.", "r²SCAN+rVV10": 1.45, "HSE06-D3(BJ)": 1.9, "rev-vdW-DF2": 0.88, "RPBE": 0.32, "ωB97M-V": 2.25}, {"member": "PMe₃", "note": "[surface] + 2 PMe₃ → [vacancy] + NiCl₂(PMe₃)₂. In r²SCAN+rVV10 another spin of NiCl₂(PMe₃)₂ lies within 0.3 eV, which the other methods didn't calculate and may prefer. The Ni ion's spin changes, on which methods differ much. RPBE and rev-vdW-DF2 are less sure here.", "r²SCAN+rVV10": 0.04, "HSE06-D3(BJ)": 0.28, "rev-vdW-DF2": -0.72, "RPBE": -1.03, "ωB97M-V": 0.56}, {"member": "SMe₂", "note": "[surface] + 2 SMe₂ → [vacancy] + NiCl₂(SMe₂)₂. In r²SCAN+rVV10 another spin of NiCl₂(SMe₂)₂ lies within 0.3 eV, which the other methods didn't calculate and may prefer.", "r²SCAN+rVV10": 1.03, "HSE06-D3(BJ)": 1.1, "rev-vdW-DF2": 0.74, "RPBE": 0.12, "ωB97M-V": 1.35}, {"member": "THF", "note": "[surface] + 2 THF → [vacancy] + NiCl₂(THF)₂.", "r²SCAN+rVV10": 1.4, "HSE06-D3(BJ)": 1.44, "rev-vdW-DF2": 1.38, "RPBE": 0.87, "ωB97M-V": 1.4}, {"member": "py", "note": "[surface] + 2 pyridine → [vacancy] + NiCl₂(py)₂. In r²SCAN+rVV10 another spin of NiCl₂(py)₂ lies within 0.3 eV, which the other methods didn't calculate and may prefer. Its own record lists a doubt.", "r²SCAN+rVV10": 0.7, "HSE06-D3(BJ)": 0.66, "rev-vdW-DF2": 0.55, "RPBE": -0.08, "ωB97M-V": 0.8}], "agreement": {"margin": 0.03, "all methods but RPBE": {"on_each_member's_sign": {"agree": 8, "disagree": 4}, "on_each_pair's_order": {"agree": 48, "disagree": 17, "too_close_to_tell": 1}}, "all methods": {"on_each_member's_sign": {"agree": 5, "disagree": 7}, "on_each_pair's_order": {"agree": 44, "disagree": 21, "too_close_to_tell": 1}}, "HSE06-D3(BJ) against r²SCAN+rVV10": {"on_each_member's_sign": {"agree": 11, "disagree": 1}, "on_each_pair's_order": {"agree": 58, "disagree": 6, "too_close_to_tell": 2}, "mean_difference": 0.185, "mean_absolute_difference_as_percent_of_the_mean_size": 21.9, "mean_absolute_difference_in_changes_between_members_as_percent_of_their_mean_size": 31.3}, "rev-vdW-DF2 against r²SCAN+rVV10": {"on_each_member's_sign": {"agree": 9, "disagree": 3}, "on_each_pair's_order": {"agree": 57, "disagree": 7, "too_close_to_tell": 2}, "mean_difference": -0.524, "mean_absolute_difference_as_percent_of_the_mean_size": 59.8, "mean_absolute_difference_in_changes_between_members_as_percent_of_their_mean_size": 60.8}, "ωB97M-V against r²SCAN+rVV10": {"on_each_member's_sign": {"agree": 11, "disagree": 1}, "on_each_pair's_order": {"agree": 55, "disagree": 8, "too_close_to_tell": 3}, "mean_difference": 0.403, "mean_absolute_difference_as_percent_of_the_mean_size": 46.0, "mean_absolute_difference_in_changes_between_members_as_percent_of_their_mean_size": 55.7}, "RPBE against r²SCAN+rVV10": {"on_each_member's_sign": {"agree": 6, "disagree": 6}, "on_each_pair's_order": {"agree": 53, "disagree": 11, "too_close_to_tell": 2}, "mean_difference": -1.06, "mean_absolute_difference_as_percent_of_the_mean_size": 120.4, "mean_absolute_difference_in_changes_between_members_as_percent_of_their_mean_size": 68.1}}}, {"quantity": "the energy of the whole removal from the bulk crystal, in eV", "methods_and_checks": ["A model of a step in thermal atomic layer etching. Materials and reagents are varied systematically, so this pair needn't be a known or workable etch. Each value is the energy of its equation's right side less the left, so a large positive one is a very unfavourable step. What isn't in square brackets is a gas. Each gas is the one written molecule, though some would condense or form dimers, as those of Al and Ga do strongly. Plane-wave PAW DFT, with no zero-point terms. Learned potentials proposed the structures, r²SCAN+rVV10 converged them, and any other method is a single point on those. RPBE has no dispersion term, so can put a state that dispersion binds, as it does a large adsorbed molecule, far too high. This sort of step hasn't been checked against measurements on surfaces. With two or more ligands on the atom, one search alone can miss a far lower form. "], "members": [{"member": "CH₃CN", "note": "[Ni's share of the crystal] + 2 CH₃CN → NiCl₂(CH₃CN)₂. In r²SCAN+rVV10 another spin of NiCl₂(CH₃CN)₂ lies within 0.3 eV, which the other methods didn't calculate and may prefer.", "r²SCAN+rVV10": 0.83, "HSE06-D3(BJ)": 0.92, "rev-vdW-DF2": 0.71, "RPBE": 0.0, "ωB97M-V": 1.05}, {"member": "CNCH₃", "note": "[Ni's share of the crystal] + 2 CNCH₃ → NiCl₂(CNCH₃)₂. In r²SCAN+rVV10 another spin of NiCl₂(CNCH₃)₂ lies within 0.3 eV, which the other methods didn't calculate and may prefer. The Ni ion's spin changes, on which methods differ much.", "r²SCAN+rVV10": -0.22, "HSE06-D3(BJ)": 0.17, "rev-vdW-DF2": -1.05, "RPBE": -1.49, "ωB97M-V": 0.49}, {"member": "CO", "note": "[Ni's share of the crystal] + 2 CO → NiCl₂(CO)₂. The Ni ion's spin changes, on which methods differ much.", "r²SCAN+rVV10": 0.58, "HSE06-D3(BJ)": 1.12, "rev-vdW-DF2": -0.27, "RPBE": -0.77, "ωB97M-V": 1.51}, {"member": "NH₃", "note": "[Ni's share of the crystal] + 2 NH₃ → NiCl₂(NH₃)₂. In r²SCAN+rVV10 another spin of NiCl₂(NH₃)₂ lies within 0.3 eV, which the other methods didn't calculate and may prefer. The Ni ion's spin changes, on which methods differ much.", "r²SCAN+rVV10": 0.13, "HSE06-D3(BJ)": 0.3, "rev-vdW-DF2": -0.57, "RPBE": -0.96, "ωB97M-V": 0.32}, {"member": "NMe₃", "note": "[Ni's share of the crystal] + 2 NMe₃ → NiCl₂(NMe₃)₂.", "r²SCAN+rVV10": -0.1, "HSE06-D3(BJ)": 0.0, "rev-vdW-DF2": -0.11, "RPBE": -0.26, "ωB97M-V": -0.09}, {"member": "N₂H₄", "note": "[Ni's share of the crystal] + 2 N₂H₄ → NiCl₂(N₂H₄)₂. In r²SCAN+rVV10 another spin of NiCl₂(N₂H₄)₂ lies within 0.3 eV, which the other methods didn't calculate and may prefer. The Ni ion's spin changes, on which methods differ much.", "r²SCAN+rVV10": -0.29, "HSE06-D3(BJ)": 0.08, "rev-vdW-DF2": -0.96, "RPBE": -1.18, "ωB97M-V": 0.09}, {"member": "PEt₃", "note": "[Ni's share of the crystal] + 2 PEt₃ → NiCl₂(PEt₃)₂. In r²SCAN+rVV10 another spin of NiCl₂(PEt₃)₂ lies within 0.3 eV, which the other methods didn't calculate and may prefer. The Ni ion's spin changes, on which methods differ much.", "r²SCAN+rVV10": -0.92, "HSE06-D3(BJ)": -0.65, "rev-vdW-DF2": -1.59, "RPBE": -1.42, "ωB97M-V": -0.49}, {"member": "PF₃", "note": "[Ni's share of the crystal] + 2 PF₃ → NiCl₂(PF₃)₂. The Ni ion's spin changes, on which methods differ much.", "HSE06-D3(BJ)": 1.16, "rev-vdW-DF2": 0.17, "RPBE": -0.18, "ωB97M-V": 1.4}, {"member": "PMe₃", "note": "[Ni's share of the crystal] + 2 PMe₃ → NiCl₂(PMe₃)₂. In r²SCAN+rVV10 another spin of NiCl₂(PMe₃)₂ lies within 0.3 eV, which the other methods didn't calculate and may prefer. The Ni ion's spin changes, on which methods differ much.", "r²SCAN+rVV10": -0.77, "HSE06-D3(BJ)": -0.46, "rev-vdW-DF2": -1.44, "RPBE": -1.53, "ωB97M-V": -0.29}, {"member": "SMe₂", "note": "[Ni's share of the crystal] + 2 SMe₂ → NiCl₂(SMe₂)₂. In r²SCAN+rVV10 another spin of NiCl₂(SMe₂)₂ lies within 0.3 eV, which the other methods didn't calculate and may prefer.", "r²SCAN+rVV10": 0.22, "HSE06-D3(BJ)": 0.36, "rev-vdW-DF2": 0.02, "ωB97M-V": 0.51}, {"member": "THF", "note": "[Ni's share of the crystal] + 2 THF → NiCl₂(THF)₂.", "r²SCAN+rVV10": 0.59, "HSE06-D3(BJ)": 0.69, "rev-vdW-DF2": 0.66, "RPBE": 0.37, "ωB97M-V": 0.56}, {"member": "py", "note": "[Ni's share of the crystal] + 2 pyridine → NiCl₂(py)₂. In r²SCAN+rVV10 another spin of NiCl₂(py)₂ lies within 0.3 eV, which the other methods didn't calculate and may prefer. Its own record lists a doubt.", "r²SCAN+rVV10": -0.11, "HSE06-D3(BJ)": -0.08, "rev-vdW-DF2": -0.17, "RPBE": -0.58, "ωB97M-V": -0.04}]}]}